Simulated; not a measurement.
{"material": "Pmn2₁ WTe₂(001) on I4₁22 CdAs₂(100)", "family": "metals on semiconductors and insulators", "design": {"substrate": "CdAs2", "film": "WTe2", "fit": 1}, "method": "One abrupt interface between two stoichiometric slabs in vacuum, at 0 K, with the film strained to the substrate. Indices are on the axes of each space group's standard setting. Each crystal was relaxed beforehand in r²SCAN+rVV10 in VASP. The learned potential PET-MAD ranked its faces and endings, and with D3 chose the arrangement, and but for magnetic metals and some other magnets set the film's thinning and inner displacements and each slab's far face, which DFT holds as they are. r²SCAN+rVV10 in our DFT code (PAW, 480 eV, dipole correction) relaxed up to 6 Å on each side of the interface, and the same atoms of each slab alone, for up to three pairs of endings. The values are those of the pair with the highest work of separation less the cost of its two cuts, which is the potential's less what the bare slabs gain in DFT. Band edges are those of the unstrained bulk crystals in HSE06, plus any spin–orbit shift from r²SCAN in VASP, lined up by the atoms' potentials in each slab's middle, and followed to the interface along any field there.", "check_against_measurements": {"summary": "The barriers were compared with published measurements on 249 pairs, whatever face was measured and with a pair's two barriers related by its measured gap, and were 0.45 eV off for electrons and 0.53 for holes (root mean square), with the largest misses on wide gaps. Their differences between two substrates under one metal beat predicting none, though for electrons only narrowly without the gaps of over 5 eV, but those between two metals on one substrate didn't: they were 0.44 eV off against 0.38, though 70% of those measured at 0.2 eV or more had the right sign. The works were compared with those of 62 pairs, mostly from liquid drops on ceramics or glass and then raised by 28% (the median by which the solid metals' calculated surface energies exceed their liquids' measured surface tensions), and were 0.76 J/m² too high on average, most of all on nitrides, SiC and diamond, and their differences were worse than predicting none (1.04 against 0.54 J/m²). The dipole is unchecked. Where two metals' barriers were calculated to differ by 0.65 eV or more, the measured difference was typically a third of that, so a ranking of metals is the calculation's, and may not hold in real contacts. The 25 electron barriers that were calculated at 0.6 eV or less, with 1.5 eV or more for holes, were 0.5 eV too low on average. About a fifth of the library was added after this comparison: most of its magnets, ordered alloys and semimetals, every crystal of over 24 atoms, and those with Pr, Nd or a noble gas. Eleven electron barriers with those metals, seven of them Cr's, were then 0.77 eV off, or 0.43 without Cr on BN, which was 2.2 eV too low. Three more were stopped unfinished.", "properties": {"electron barrier": {"bar": "missed, with an error in a change of substrate of 0.63 eV, against a bar of 0.40 and 1.31 for predicting no change", "least_change_taken_as_resolved": "0.65 eV"}, "hole barrier": {"bar": "missed, with an error in a change of substrate of 0.80 eV, against a bar of 0.40 and 1.71 for predicting no change", "least_change_taken_as_resolved": "0.8 eV"}}, "failed": {"a barrier's change between two metals on one substrate": "an error of 0.44 eV, against a bar of 0.40 and 0.38 for predicting no change", "work of separation": "an error in a change of 1.04 J/m², against a bar of 0.45 and 0.54 for predicting no change"}}, "known_limit": "Against measurements of liquid metals on crystals with a gap, this method's works of separation did worse than predicting no change. They are those of ideal, clean faces, and can be many times the measured ones, above all on diamond, SiC and nitrides. Our DFT code often warns that a k-mesh, which is shifted off Γ, lacks the crystal's symmetry. For 107 bulk crystals with that warning, the HSE06 gaps were within 0.1 eV of VASP's. Its effect on the slabs is untested.", "warnings": ["Nothing tests how far the two crystals would react in time, or whether this interface could be grown. Other faces, endings or oxygen contents can give very different values."], "caution": "Some of these results are doubtful; see the notes after them.", "substrate": {"formula": "CdAs2", "space_group": "I4_122", "lattice_lengths_A": [7.997, 7.997, 4.701], "face": "(100)", "cells_in_the_ending": 1, "outer_planes_before_relaxing": "Cd, As at 0.5 Å, As₂ at 2.0 Å (the cut goes through a plane of Cd₂, and leaves it partly filled, with Cd)", "on_the_relaxed_bare_face": "each element's outermost atom lies at a depth of 0.0 Å for Cd and 0.4 Å for As", "hse06_gap_eV": 0.91, "r2scan_rvv10_gap_without_spin_orbit_coupling_eV": 0.6, "spin_orbit_coupling_included": true, "bare_ionisation_energy_eV": 4.79, "bare_electron_affinity_eV": 3.88}, "film": {"formula": "WTe2", "space_group": "Pmn2_1", "lattice_lengths_A": [3.497, 6.279, 14.387], "face": "(001)", "cells_in_the_ending": 1, "outer_planes_before_relaxing": "Te, Te at 0.6 Å, W₂ at 2.1 Å", "on_the_relaxed_bare_face": "each element's outermost atom lies at a depth of 0.0 Å for Te and 2.0 Å for W", "note": "The lattice lengths are the unstrained crystal's, and the bare levels the strained film's.", "bare_work_function_eV": 4.66}, "fit": "7 cells of WTe₂(001) on 4 of CdAs₂(100), with [210] along [01-1], in 150.4 Å² and 228 atoms; the film is strained by −0.1% and −2.1% in the plane and +1.5% along its normal", "values": {"electron_barrier_eV": 0.85, "hole_barrier_eV": 0.06, "work_of_separation_J_per_m2": 0.35, "shortest_distance_across_A": 3.01, "interface_dipole_eV": -0.06}, "standard_errors": {"electron_barrier_eV": 0.2, "hole_barrier_eV": 0.2, "interface_dipole_eV": 0.2}, "definitions": {"electron_barrier_eV": "The substrate's conduction edge less the Fermi level.", "hole_barrier_eV": "The Fermi level less the substrate's valence edge.", "work_of_separation_J_per_m2": "The energy to part the interface into two relaxed slabs, with the film still strained.", "shortest_distance_across_A": "The shortest distance between an atom of the substrate and one of the film.", "interface_dipole_eV": "How far joining raises the film's levels against the substrate's, from where a common vacuum level puts them.", "standard_errors": "Rough allowances for tied endings, a field in a slab, charge in r²SCAN's bands or a semimetal's gap on the k-mesh. They aren't statistical, and leave out the method's own error."}, "search": ["the learned potential PET-MAD, with D3's dispersion, relaxed 32 placings, and has a work of separation of 0.49 J/m² for this one", "CdAs₂ ends, before relaxing and in one cell of its face, in Cd, As at 0.5 Å, As₂ at 2.0 Å (the cut goes through a plane of Cd₂, and leaves it partly filled, with Cd)", "WTe₂ ends, before relaxing and in one cell of its face, in Te, Te at 0.6 Å, W₂ at 2.1 Å"], "other_endings": [], "bonding": "shortest distance across 3.01 Å (Te–Cd, the film's atom first); contacts within 1.17 times their covalent radii and 0.7 Å of both atoms' shortest: Te–Cd 2.7 per nm² at 3.01–3.21 Å", "structure": {"cell_A": [[4.701, 7.997, 0.0], [-14.103, 7.997, 0.0], [0.0, 0.0, 51.2]], "symbols": "Cd As As As As Cd Cd As As As As Cd Cd As As As As Cd Cd As As As As Cd Cd As As As As Cd Cd As As As As Cd Cd As As As As Cd Cd As As As As Cd Cd As As As As Cd Cd As As As As Cd Cd As As As As Cd Cd As As As As Cd Cd As As As As Cd Cd As As As As Cd Cd As As As As Cd Cd As As As As Cd Cd As As As As Cd Cd As As As As Cd Cd As As As As Cd Cd As As As As Cd Cd As As As As Cd Cd As As As As Cd Cd As As As As Cd Cd As As As As Cd Te Te W W Te Te Te Te W W Te Te Te Te W W Te Te Te Te W W Te Te Te Te W W Te Te Te Te W W Te Te Te Te W W Te Te Te Te W W Te Te Te Te W W Te Te Te Te W W Te Te Te Te W W Te Te Te Te W W Te Te Te Te W W Te Te Te Te W W Te Te", "substrate_atoms": 144, "positions_from_the_learned_potential_A": [[-4.62, 8.5, 6.9], [-7.41, 10.2, 6.98], [-8.81, 11.6, 8.42], [-6.55, 8.55, 8.6], [-5.24, 10.09, 9.99], [-7.1, 12.06, 10.41], [-8.31, 8.09, 10.67], [-10.0, 5.99, 11.03], [-11.16, 7.51, 12.53], [-8.81, 12.48, 12.53], [-7.64, 13.99, 14.05], [-4.7, 8.0, 14.53], [-5.88, 12.0, 14.53], [-7.64, 10.0, 15.02], [-8.81, 11.51, 16.53], [-6.46, 8.48, 16.53], [-5.29, 10.0, 18.05], [-7.05, 12.0, 18.53], [-8.23, 8.0, 18.53], [-9.99, 6.0, 19.01], [-11.16, 7.51, 20.53], [-8.81, 12.48, 20.53], [-7.64, 13.99, 22.04], [-4.7, 8.0, 22.53], [-5.88, 12.0, 22.53], [-7.64, 10.0, 23.01], [-8.81, 11.51, 24.53], [-6.46, 8.48, 24.53], [-5.28, 9.99, 26.02], [-6.98, 12.07, 26.43], [-8.15, 8.05, 26.69], [-9.99, 6.06, 27.02], [-11.13, 7.62, 28.54], [-8.7, 12.6, 28.48], [-7.78, 14.26, 30.02], [-5.89, 12.53, 30.32], [0.08, 8.5, 6.9], [-2.71, 10.2, 6.98], [-4.11, 11.6, 8.42], [-1.85, 8.55, 8.6], [-0.54, 10.09, 9.99], [-7.1, 4.06, 10.41], [-3.61, 8.09, 10.67], [-5.29, 5.99, 11.03], [-6.46, 7.51, 12.53], [-4.11, 12.48, 12.53], [-7.64, 6.0, 14.05], [-0.0, 8.0, 14.53], [-5.88, 4.0, 14.53], [-2.94, 10.0, 15.02], [-4.11, 11.51, 16.53], [-1.76, 8.48, 16.53], [-0.59, 10.0, 18.05], [-2.35, 12.0, 18.53], [-3.53, 8.0, 18.53], [-5.29, 6.0, 19.01], [-6.46, 7.51, 20.53], [-4.11, 12.48, 20.53], [-7.64, 6.0, 22.04], [-0.0, 8.0, 22.53], [-5.88, 4.0, 22.53], [-2.94, 10.0, 23.01], [-4.11, 11.51, 24.53], [-1.76, 8.48, 24.53], [-0.57, 9.99, 26.01], [-6.96, 4.05, 26.47], [-3.54, 7.99, 26.59], [-5.29, 6.03, 27.23], [-6.48, 7.56, 28.71], [-4.07, 12.5, 28.46], [-7.76, 6.04, 30.07], [-5.84, 4.34, 30.73], [-9.32, 8.5, 6.9], [-12.11, 10.2, 6.98], [0.59, 3.61, 8.42], [-11.25, 8.55, 8.6], [-9.94, 10.09, 9.99], [2.3, 4.06, 10.41], [-13.01, 8.09, 10.67], [-10.0, 13.99, 11.03], [2.94, 7.51, 12.53], [0.59, 4.48, 12.53], [1.76, 6.0, 14.05], [-9.4, 8.0, 14.53], [-10.58, 12.0, 14.53], [-12.34, 10.0, 15.02], [0.59, 3.51, 16.53], [-11.16, 8.48, 16.53], [-9.99, 10.0, 18.05], [2.35, 4.0, 18.53], [-12.93, 8.0, 18.53], [-9.99, 13.99, 19.01], [2.94, 7.51, 20.53], [0.59, 4.48, 20.53], [1.76, 6.0, 22.04], [-9.4, 8.0, 22.53], [-10.58, 12.0, 22.53], [-12.34, 10.0, 23.01], [0.59, 3.51, 24.53], [-11.16, 8.48, 24.53], [-9.97, 9.99, 26.02], [-11.73, 12.0, 26.52], [-12.92, 8.05, 26.63], [-10.05, 14.04, 27.03], [2.9, 7.51, 28.61], [0.45, 4.36, 28.38], [1.65, 5.86, 29.86], [-10.51, 12.16, 30.29], [0.08, 0.51, 6.9], [-2.71, 2.21, 6.98], [-4.11, 3.61, 8.42], [2.85, 8.55, 8.6], [-0.54, 2.1, 9.99], [-2.4, 4.06, 10.41], [1.09, 8.09, 10.67], [-0.59, 5.99, 11.03], [-1.76, 7.51, 12.53], [-4.11, 4.48, 12.53], [-2.94, 6.0, 14.05], [4.7, 8.0, 14.53], [-1.18, 4.0, 14.53], [-2.94, 2.0, 15.02], [-4.11, 3.51, 16.53], [2.94, 8.48, 16.53], [-0.59, 2.0, 18.05], [-2.35, 4.0, 18.53], [1.18, 8.0, 18.53], [-0.59, 6.0, 19.01], [-1.76, 7.51, 20.53], [-4.11, 4.48, 20.53], [-2.94, 6.0, 22.04], [4.7, 8.0, 22.53], [-1.18, 4.0, 22.53], [-2.94, 2.0, 23.01], [-4.11, 3.51, 24.53], [2.94, 8.48, 24.53], [-0.6, 2.0, 26.01], [-2.4, 4.01, 26.58], [1.21, 7.99, 26.62], [-0.61, 5.98, 26.9], [-1.61, 7.67, 28.37], [-3.98, 4.63, 28.75], [-2.86, 6.44, 29.97], [-0.81, 5.1, 30.85], [-6.97, 4.79, 44.3], [-10.3, 5.94, 43.7], [-7.9, 6.39, 42.32], [-5.42, 5.08, 42.1], [-4.36, 12.38, 40.72], [-6.35, 6.68, 40.11], [-8.86, 6.22, 37.06], [-5.47, 5.08, 36.41], [-7.9, 4.73, 35.05], [-10.45, 6.01, 34.89], [-6.76, 6.68, 33.46], [-4.83, 12.29, 33.0], [-0.25, 2.51, 44.3], [-3.59, 3.66, 43.7], [-1.19, 4.1, 42.32], [1.3, 2.8, 42.1], [-2.34, 2.1, 40.72], [0.37, 4.39, 40.11], [-2.06, 3.92, 37.0], [1.26, 2.77, 36.37], [-1.15, 2.23, 35.03], [-3.67, 3.49, 34.9], [-0.1, 4.37, 33.56], [-2.74, 2.02, 32.84], [-1.6, 9.36, 44.3], [-4.93, 10.51, 43.7], [-2.53, 10.96, 42.32], [-0.04, 9.65, 42.1], [-3.68, 8.96, 40.72], [-5.68, 3.25, 40.11], [-3.4, 10.79, 36.95], [-0.14, 9.59, 36.49], [-2.49, 9.08, 35.01], [-5.0, 10.36, 34.85], [-1.39, 11.17, 33.51], [-4.06, 8.88, 32.8], [-8.98, 15.08, 44.3], [1.79, 8.22, 43.7], [-0.51, 0.68, 42.32], [-12.13, 7.37, 42.1], [3.03, 6.67, 40.72], [-13.06, 8.96, 40.11], [3.19, 8.51, 37.09], [-12.23, 7.36, 36.54], [-9.93, 15.01, 35.1], [1.66, 8.21, 34.85], [-13.45, 8.85, 33.39], [2.71, 6.69, 32.87], [-0.93, 5.94, 44.3], [-4.26, 7.08, 43.7], [-1.86, 7.53, 42.32], [0.63, 6.22, 42.1], [-3.01, 5.53, 40.72], [-0.3, 7.82, 40.11], [-2.85, 7.38, 37.1], [0.51, 6.25, 36.48], [-1.92, 5.86, 35.09], [-4.42, 7.2, 34.89], [-0.71, 7.72, 33.38], [-3.57, 5.42, 33.02], [-8.31, 11.65, 44.3], [2.46, 4.8, 43.7], [-9.24, 13.24, 42.32], [-6.76, 11.94, 42.1], [-10.4, 11.24, 40.72], [-7.69, 13.53, 40.11], [-10.16, 13.06, 37.0], [-6.81, 11.88, 36.4], [-9.24, 11.35, 35.08], [2.33, 4.93, 34.86], [-8.16, 13.46, 33.58], [-10.89, 11.17, 33.0], [-7.64, 8.22, 44.3], [-10.97, 9.37, 43.7], [-8.57, 9.82, 42.32], [-6.09, 8.51, 42.1], [-9.73, 7.82, 40.72], [-7.02, 10.1, 40.11], [-9.55, 9.59, 37.08], [-6.19, 8.52, 36.52], [-8.57, 8.05, 35.06], [-11.07, 9.19, 34.86], [-7.42, 10.02, 33.43], [-10.1, 7.73, 32.83]], "relaxed_positions_A": [[-4.62, 8.5, 6.9], [-7.41, 10.2, 6.98], [-8.81, 11.6, 8.42], [-6.55, 8.55, 8.6], [-5.24, 10.09, 9.99], [-7.1, 12.06, 10.41], [-8.31, 8.09, 10.67], [-10.0, 5.99, 11.03], [-11.16, 7.51, 12.53], [-8.81, 12.48, 12.53], [-7.64, 13.99, 14.05], [-4.7, 8.0, 14.53], [-5.88, 12.0, 14.53], [-7.64, 10.0, 15.02], [-8.81, 11.51, 16.53], [-6.46, 8.48, 16.53], [-5.29, 10.0, 18.05], [-7.05, 12.0, 18.53], [-8.23, 8.0, 18.53], [-9.99, 6.0, 19.01], [-11.16, 7.51, 20.53], [-8.81, 12.48, 20.53], [-7.64, 13.99, 22.04], [-4.7, 8.0, 22.53], [-5.88, 12.0, 22.53], [-7.64, 10.0, 23.01], [-8.81, 11.51, 24.53], [-6.46, 8.48, 24.53], [-5.29, 10.0, 26.04], [-6.97, 12.11, 26.37], [-8.14, 8.07, 26.7], [-10.01, 6.08, 27.02], [-11.12, 7.67, 28.57], [-8.7, 12.57, 28.46], [-7.87, 14.31, 29.99], [-5.98, 12.58, 30.2], [0.08, 8.5, 6.9], [-2.71, 10.2, 6.98], [-4.11, 11.6, 8.42], [-1.85, 8.55, 8.6], [-0.54, 10.09, 9.99], [-7.1, 4.06, 10.41], [-3.61, 8.09, 10.67], [-5.29, 5.99, 11.03], [-6.46, 7.51, 12.53], [-4.11, 12.48, 12.53], [-7.64, 6.0, 14.05], [0.0, 8.0, 14.53], [-5.88, 4.0, 14.53], [-2.94, 10.0, 15.02], [-4.11, 11.51, 16.53], [-1.76, 8.48, 16.53], [-0.59, 10.0, 18.05], [-2.35, 12.0, 18.53], [-3.53, 8.0, 18.53], [-5.29, 6.0, 19.01], [-6.46, 7.51, 20.53], [-4.11, 12.48, 20.53], [-7.64, 6.0, 22.04], [0.0, 8.0, 22.53], [-5.88, 4.0, 22.53], [-2.94, 10.0, 23.01], [-4.11, 11.51, 24.53], [-1.76, 8.48, 24.53], [-0.57, 9.99, 26.04], [-6.96, 4.07, 26.43], [-3.53, 8.02, 26.6], [-5.3, 6.03, 27.22], [-6.47, 7.59, 28.72], [-4.07, 12.48, 28.46], [-7.85, 6.1, 30.06], [-5.85, 4.51, 30.62], [-9.32, 8.5, 6.9], [-12.11, 10.2, 6.98], [0.59, 3.61, 8.42], [-11.25, 8.55, 8.6], [-9.94, 10.09, 9.99], [2.3, 4.06, 10.41], [-13.01, 8.09, 10.67], [-10.0, 13.99, 11.03], [2.94, 7.51, 12.53], [0.59, 4.48, 12.53], [1.76, 6.0, 14.05], [-9.4, 8.0, 14.53], [-10.58, 12.0, 14.53], [-12.34, 10.0, 15.02], [0.59, 3.51, 16.53], [-11.16, 8.48, 16.53], [-9.99, 10.0, 18.05], [2.35, 4.0, 18.53], [-12.93, 8.0, 18.53], [-9.99, 13.99, 19.01], [2.94, 7.51, 20.53], [0.59, 4.48, 20.53], [1.76, 6.0, 22.04], [-9.4, 8.0, 22.53], [-10.58, 12.0, 22.53], [-12.34, 10.0, 23.01], [0.59, 3.51, 24.53], [-11.16, 8.48, 24.53], [-9.97, 9.99, 26.04], [-11.72, 12.02, 26.47], [-12.91, 8.07, 26.65], [-10.06, 14.06, 27.01], [2.95, 7.58, 28.6], [0.5, 4.41, 28.38], [1.57, 6.02, 29.88], [-10.6, 12.32, 30.18], [0.08, 0.51, 6.9], [-2.71, 2.21, 6.98], [-4.11, 3.61, 8.42], [2.85, 8.55, 8.6], [-0.54, 2.1, 9.99], [-2.4, 4.06, 10.41], [1.09, 8.09, 10.67], [-0.59, 5.99, 11.03], [-1.76, 7.51, 12.53], [-4.11, 4.48, 12.53], [-2.94, 6.0, 14.05], [4.7, 8.0, 14.53], [-1.18, 4.0, 14.53], [-2.94, 2.0, 15.02], [-4.11, 3.51, 16.53], [2.94, 8.48, 16.53], [-0.59, 2.0, 18.05], [-2.35, 4.0, 18.53], [1.18, 8.0, 18.53], [-0.59, 6.0, 19.01], [-1.76, 7.51, 20.53], [-4.11, 4.48, 20.53], [-2.94, 6.0, 22.04], [4.7, 8.0, 22.53], [-1.18, 4.0, 22.53], [-2.94, 2.0, 23.01], [-4.11, 3.51, 24.53], [2.94, 8.48, 24.53], [-0.6, 2.0, 26.03], [-2.38, 4.03, 26.51], [1.22, 8.01, 26.63], [-0.63, 6.01, 26.89], [-1.61, 7.7, 28.4], [-3.97, 4.57, 28.71], [-2.92, 6.42, 29.95], [-0.89, 4.96, 30.7], [-6.61, 4.86, 44.36], [-9.94, 6.01, 43.76], [-7.54, 6.46, 42.37], [-5.06, 5.15, 42.16], [-4.0, 12.45, 40.78], [-5.99, 6.75, 40.17], [-8.88, 6.19, 37.11], [-5.55, 5.05, 36.51], [-7.93, 4.61, 35.12], [-10.43, 5.91, 34.9], [-6.77, 6.62, 33.56], [-4.81, 12.29, 32.95], [0.1, 2.58, 44.36], [-3.23, 3.72, 43.76], [-0.83, 4.17, 42.37], [1.66, 2.86, 42.16], [-1.98, 2.17, 40.78], [0.73, 4.46, 40.17], [-2.14, 3.91, 37.11], [1.18, 2.78, 36.45], [-1.23, 2.31, 35.11], [-3.72, 3.59, 34.93], [-0.08, 4.33, 33.53], [-2.8, 2.03, 32.92], [-1.24, 9.43, 44.36], [-4.57, 10.58, 43.76], [-2.17, 11.03, 42.37], [0.31, 9.72, 42.16], [-3.33, 9.03, 40.78], [-5.32, 3.32, 40.17], [-3.5, 10.77, 37.1], [-0.19, 9.61, 36.5], [-2.58, 9.17, 35.1], [-5.07, 10.46, 34.91], [-1.4, 11.18, 33.53], [-4.15, 8.86, 32.91], [-8.63, 15.14, 44.36], [2.14, 8.29, 43.76], [-0.16, 0.75, 42.37], [-11.77, 7.43, 42.16], [3.39, 6.74, 40.78], [-12.71, 9.03, 40.17], [3.21, 8.51, 37.12], [-12.25, 7.34, 36.52], [-9.95, 14.91, 35.16], [1.65, 8.2, 34.91], [-13.49, 8.87, 33.51], [2.66, 6.66, 32.94], [-0.57, 6.0, 44.36], [-3.9, 7.15, 43.76], [-1.5, 7.6, 42.37], [0.99, 6.29, 42.16], [-2.66, 5.6, 40.78], [0.05, 7.89, 40.17], [-2.82, 7.35, 37.11], [0.49, 6.2, 36.49], [-1.91, 5.74, 35.13], [-4.4, 7.06, 34.93], [-0.75, 7.73, 33.51], [-3.55, 5.42, 32.98], [-7.95, 11.72, 44.36], [2.81, 4.87, 43.76], [-8.89, 13.31, 42.37], [-6.4, 12.0, 42.16], [-10.04, 11.31, 40.78], [-7.33, 13.6, 40.17], [-10.23, 13.05, 37.11], [-6.89, 11.91, 36.5], [-9.29, 11.44, 35.14], [2.33, 4.82, 34.89], [-8.14, 13.45, 33.57], [-10.85, 11.16, 32.95], [-7.28, 8.29, 44.36], [-10.62, 9.44, 43.76], [-8.21, 9.89, 42.37], [-5.73, 8.58, 42.16], [-9.37, 7.88, 40.78], [-6.66, 10.17, 40.17], [-9.56, 9.62, 37.11], [-6.23, 8.48, 36.52], [-8.62, 8.03, 35.13], [-11.1, 9.29, 34.9], [-7.46, 10.03, 33.53], [-10.17, 7.72, 32.9]], "largest_force_eV_per_A": 0.078}, "notes_on_the_results": {"warnings": ["CdAs₂'s bare levels, and so the dipole, are those of its partly filled plane, and may be far from a real surface's. So may the line-up, where the crystals hardly bond.", "The Fermi level has reached r²SCAN's own valence band, whose carriers hold it back, so the barriers are less sure. The edges are read just behind the relaxed atoms.", "WTe₂ has few states at its Fermi level, which its faces, strain or doping can therefore move, and it's calculated without spin–orbit coupling.", "Alone, the slab of CdAs₂ has rearranged, moving an atom of Cd by 2.5 Å. Its bare levels are that slab's, and the work is measured against it."]}, "run_times": ["structure search with the learned potential PET-MAD and D3 (228 atoms): 621 s on 16 vCPUs (AMD EPYC).", "r²SCAN+rVV10 potentials and edges of a bulk crystal in our DFT code (6 atoms): 7 s on 16 vCPUs (AMD EPYC).", "HSE06 band edges of a bulk crystal in our DFT code (6 atoms): 24 s on 16 vCPUs (AMD EPYC).", "r²SCAN+rVV10 relaxation of a slab in our DFT code, 3 runs (84 to 228 atoms): 217 to 2,352 s each on 16 vCPUs (AMD EPYC, Intel Xeon).", "r²SCAN+rVV10 single point of a slab in our DFT code, 2 runs (144 to 228 atoms): 255 to 1,224 s each on 60 vCPUs (Intel Xeon).", "r²SCAN+rVV10 single point of a slab in our DFT code (84 atoms): 213 s on 16 vCPUs (AMD EPYC)."]}